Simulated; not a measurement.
{"formula": "CsP2AtO8", "space_group": "C2/m", "property": "band gap", "method": {"name": "HSE06, without phonons or spin–orbit coupling, but for the values that name the coupling", "program": "dft", "known_error": "We have no test against measurement on compounds of Po or At, and in our tests on 56 of Tl, Pb or Bi, HSE06 without spin–orbit coupling missed the measured gap by 0.5 eV on average, and was usually too wide."}, "notes": ["HSE06's band edges were sought on its k-mesh, at points where the ground state's bands lie at or near their edges, and where its own levels pointed to a narrower gap. So a place that symmetry doesn't fix is usually taken from those bands, and is only rough.", "The change that spin–orbit coupling makes to the gap is from HSE06 made self-consistent with it.", "In our tests on 16 gaps under 4 eV, HSE06 with the coupling was 0.2 eV narrower than measured on average, and it can be 1 eV narrower in an ionic crystal.", "Coordinates of k are in the reciprocal axes of the conventional cell.", "The remaining notes are on the crystal's structure and ground state.", "Nearly all the compounds of At from which the hull is built are copies of like elements' compounds, so a missing competing phase is likelier than usual.", "Spin–orbit coupling, left out unless a result names it, is strong in At. In our r²SCAN tests it raised four astatides' formation energies by 0.2 eV per At atom, lowered KAtF₄'s by as much, and narrowed the astatides' gaps by up to 0.9 eV."], "values": {"band_gap_eV": 4.43, "gap_type": "indirect", "valence_top_at": "near k = (0, 0.32, 0.5)", "conduction_bottom_at": "zone-boundary point k = (1, 0, −0.5)", "least_direct_gap_eV": 4.55, "least_direct_gap_at": "zone-boundary point k = (0, 0, 0.5)", "band_gap_with_spin_orbit_eV": 2.84, "least_direct_gap_with_spin_orbit_eV": 2.92}, "structure": {"cell": {"a": 8.474, "b": 5.417, "c": 9.023, "beta": 95.99}, "sites": [["Cs", "2a", 0, 0, 0], ["P", "4i", 0.3754, 0, 0.6923], ["At", "2c", 0, 0, 0.5], ["O", "4i", 0.2502, 0, 0.5518], ["O", "4i", 0.3134, 0, 0.8394], ["O", "8j", 0.0173, 0.2682, 0.3273]], "relaxed_in": "r²SCAN", "starting_structure": "a guess, made by putting other elements into another crystal's structure, with its cell estimated from like compounds, by learned potentials and a fit to DFT's volumes"}, "ground_state": {"method": "r²SCAN", "program": "dft", "energy_above_hull_meV_per_atom": 0, "band_gap_eV": 3.63, "band_gap_with_spin_orbit_eV": 2.16, "magnetic_order": "none"}, "run_times": {"this_property": ["HSE06 single point with band energies, 2 runs (12 atoms): 14 s (18 k-points, bands at 2 k-points) and 19 s (30 k-points, bands at 6 k-points) on 16 vCPUs (Intel Xeon).", "HSE06+SOC single point with band energies (12 atoms, 18 k-points, bands at 2 k-points): 91 s on 16 vCPUs (AMD EPYC).", "Together these used 33 vCPU-minutes."]}}